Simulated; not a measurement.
{"formula": "GdTc2P2", "space_group": "I4/mmm", "property": "orbital make-up of the electronic states", "method": {"name": "r²SCAN, with Löwdin's projections of the states", "program": "our DFT code", "known_error": "In our tests on 61 crystals, our DFT code and VASP agreed within 0.05 eV on a centre and 1 point on a share nine times in ten, but another choice of orbitals often changes a share by 10 to 60% of itself, and typically moves a centre by 0.1 eV, or by 0.3 for an early metal's d and 0.7 for a metal's p."}, "notes": ["Our DFT code projects the states on free atoms' orbitals, made orthogonal by Löwdin's method, and our own script averages over energy, so counts and shares are approximate.", "A shell's centre is the mean energy of the middle 80% of its filled states, over all its element's atoms, and its marks are the means around their 10% and 90% points. Its count includes its share of the bonds, so a formally empty shell has one too.", "r²SCAN puts Gd's filled 4f states about 3 eV too high, and its empty ones too low.", "Energies are from the Fermi level, and states are counted down to −12 eV, or −17 for Gd 5d and P 3p. A shell may have gaps between its marks, so its centre is a mean and needn't be a level. Weight in a distant band can pull a mark far out, and the centre too.", "Densities of states are of both spins, and are converged to about 5%, except beside narrow peaks and in dips. Those at the Fermi level are averaged over about 0.1 eV, so beside a steep edge they take in its tail.", "The rest of the states lies in shells that aren't named, such as most elements' outer s, or in no orbital, as between the atoms. Most metals' empty p shells aren't projected on, so their neighbours' counts and shares take in part of that weight.", "The d shell of Gd is wide enough to take in part of the neighbours' states, so its weight in the filled states and at the Fermi level can be too high.", "These states are calculated without spin–orbit coupling, which would split Gd 4f.", "The remaining notes are on the crystal's structure and ground state.", "r²SCAN can choose the wrong magnetic order in a metal."], "caution": "The crystal's structure or ground state is in some doubt; see the notes after the results.", "values": {"filled_shells": {"Gd 5d": {"electrons_per_atom": 2.1, "centre_eV": -2.93, "lower_mark_eV": null, "upper_mark_eV": -0.4}, "Gd 4f": {"electrons_per_atom": 7.1, "centre_eV": -5.28, "lower_mark_eV": -5.4, "upper_mark_eV": -5.1}, "Tc 4d": {"electrons_per_atom": 6.4, "centre_eV": -2.54, "lower_mark_eV": -5.7, "upper_mark_eV": -0.5}, "P 3p": {"electrons_per_atom": 3.4, "centre_eV": -4.89, "lower_mark_eV": -6.6, "upper_mark_eV": -2.6}}, "states_at_the_fermi_level_per_eV_per_atom": 0.55, "mean_states_per_eV_per_atom_in_ranges_from_the_fermi_level": {"−1.5 to 0 eV": 0.78, "−0.3 to 0 eV": 0.79, "0 to 0.3 eV": 0.47, "0 to 1.5 eV": 0.43}, "shares_at_the_fermi_level_percent": {"Tc 4d": 66, "Gd 5d": 16, "P 3p": 7, "Gd 4f": 2, "the rest": 10}, "states_at_the_fermi_level_per_eV_per_atom_of_its_element": {"Gd 5d": 0.44, "Gd 4f": 0.05, "Tc 4d": 0.91, "P 3p": 0.092}}, "structure": {"cell": {"a": 4.136, "c": 9.587}, "sites": [["Gd", "2a", 0, 0, 0], ["Tc", "4d", 0, 0.5, 0.25], ["P", "4e", 0, 0, 0.3663]], "relaxed_in": "r²SCAN", "starting_structure": "a guess, made by putting other elements into another crystal's structure, and relaxing or resizing it with learned potentials"}, "ground_state": {"method": "r²SCAN", "program": "our DFT code", "energy_above_hull_meV_per_atom": 22, "magnetic_order": "ferromagnetic", "kind_of_order_is_decided_in_this_method": false}, "notes_on_the_results": {"notes": ["Part of Gd 5d lies far down, among the s bands, which pull its lower mark down to −8.9 eV, so that isn't given as a value.", "Within 1.5 eV of the Fermi level the density of states, per eV and atom and averaged over about 0.1 eV, is highest (0.98) at −1.20 eV. It stays above half of that from −2.68 to +0.08 eV, which reaches beyond those 1.5 eV. Within 1.5 eV of the Fermi level it is lowest (0.32) at +0.75 eV.", "The remaining notes are on the crystal's structure and ground state.", "The magnetic order is undecided, since the lowest states are too close to rank with confidence."]}, "run_times": {"this_property": ["Our DFT code, r²SCAN single point with density of states, 2 runs (5 atoms, 17×17×17 k-mesh for the density of states, spin-polarised): 12 s (9×9×9 k-mesh) and 41 s (14×14×14 k-mesh) on 16 vCPUs."]}}